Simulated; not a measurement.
{"material": "amorphous Si₆₄Y₃₆ oxide", "family": "silicate, aluminate and oxynitride glasses", "design": {"Al": 0, "Mg": 0, "Sr": 0, "La": 0, "Y": 36, "Sc": 0, "Ta": 0, "Ti": 0, "nitrogen": 0}, "nominal_atomic_percent": {"Si": 22.7, "Y": 12.77, "O": 64.54}, "method": "One small cell of this glass, which a learned potential quenched from the melt. r²SCAN in the DFT code relaxed the atoms without spin, in a cell whose volume the potential had set, and HSE06 was run on the result. A gap lies between a cell's highest filled and lowest empty levels at Γ, so tail and defect states count. The formation energy is from the elements' crystals and O₂ and N₂ molecules, with no correction. The quench is many orders of magnitude faster than any real melt's, and the glass has no hydrogen or pores, so a deposited film may be denser or lighter. This composition may crystallise or unmix when it is really melted.", "check_against_measurements": "None of these values has been checked against measurements.", "atoms_in_the_cell": {"O": 51, "Si": 18, "Y": 10}, "shows_crystalline_order": false, "formation_energy_ev_per_atom": -3.229, "r2scan_gap_ev": 5.036, "hse06_gap_ev": 6.124, "relaxation": {"converged": true, "steps": 6, "energy_change_ev": -0.081, "largest_force_left_ev_per_angstrom": 0.042}, "structure_from_the_learned_potential": {"cubic_cell_side_angstrom": 10.38, "positions_angstrom": {"O": [[0.572, 10.144, 0.864], [5.393, 5.134, 7.343], [9.462, 2.321, 4.717], [7.831, 6.776, 4.765], [1.574, 8.347, 2.524], [4.399, 5.968, 5.132], [6.44, 5.179, 0.511], [5.511, 2.318, 1.57], [5.379, 7.609, 6.799], [4.026, 2.371, 6.011], [6.192, 10.144, 7.076], [8.824, 0.253, 6.995], [7.617, 9.798, 9.25], [4.963, 6.033, 2.609], [4.175, 6.771, 0.262], [7.355, 3.659, 5.927], [5.203, 8.797, 9.524], [2.863, 1.827, 0.781], [4.199, 9.053, 1.648], [7.157, 1.822, 8.346], [2.952, 6.405, 7.41], [0.621, 1.676, 2.521], [7.398, 7.21, 8.639], [1.823, 2.65, 4.631], [1.762, 0.088, 4.825], [0.028, 8.249, 9.454], [7.281, 8.074, 0.681], [0.054, 2.946, 8.235], [8.192, 4.475, 8.721], [3.911, 4.293, 0.932], [2.475, 7.889, 4.958], [9.095, 4.128, 0.926], [2.388, 5.906, 3.38], [2.573, 8.845, 9.907], [9.789, 5.434, 6.92], [6.705, 1.902, 4.093], [4.965, 2.734, 9.505], [8.965, 6.201, 2.374], [3.685, 9.603, 6.535], [0.131, 5.449, 9.321], [3.982, 3.823, 3.731], [8.776, 1.518, 0.478], [6.529, 0.067, 2.279], [7.946, 3.959, 3.327], [5.52, 9.185, 4.668], [0.983, 0.462, 8.928], [0.165, 4.176, 3.197], [8.476, 8.639, 3.056], [4.155, 1.289, 3.529], [1.112, 9.057, 6.899], [0.08, 7.086, 4.303]], "Si": [[3.996, 8.39, 0.186], [7.877, 2.935, 4.599], [5.744, 1.333, 2.896], [4.944, 5.542, 0.989], [3.478, 2.503, 4.533], [5.218, 9.151, 6.23], [1.596, 7.302, 3.709], [7.503, 0.334, 7.865], [9.785, 4.434, 8.241], [6.776, 8.412, 9.52], [8.945, 7.242, 3.716], [0.435, 2.665, 3.76], [1.038, 9.459, 9.818], [4.389, 6.277, 6.74], [2.275, 9.272, 5.783], [3.887, 5.42, 3.729], [4.191, 2.722, 0.551], [9.159, 4.567, 2.462]], "Y": [[6.062, 8.345, 2.862], [0.371, 0.951, 6.865], [8.55, 6.162, 10.334], [2.257, 10.367, 2.494], [0.924, 6.988, 7.799], [8.615, 9.923, 1.22], [7.49, 5.863, 6.734], [5.556, 2.951, 7.338], [0.499, 2.019, 0.183], [7.279, 2.97, 10.301]]}}, "structure_relaxed_by_dft": {"cubic_cell_side_angstrom": 10.38, "positions_angstrom": {"O": [[0.568, 10.136, 0.839], [5.384, 5.133, 7.374], [9.46, 2.34, 4.724], [7.839, 6.784, 4.761], [1.548, 8.341, 2.538], [4.408, 5.934, 5.15], [6.416, 5.18, 0.514], [5.519, 2.329, 1.577], [5.362, 7.603, 6.81], [3.989, 2.364, 6.007], [6.233, 10.115, 7.041], [8.847, 0.259, 7.0], [7.632, 9.81, 9.249], [4.954, 6.033, 2.606], [4.175, 6.77, 0.241], [7.328, 3.637, 5.948], [5.228, 8.793, 9.529], [2.87, 1.819, 0.803], [4.211, 9.033, 1.656], [7.143, 1.828, 8.317], [2.942, 6.392, 7.411], [0.581, 1.628, 2.527], [7.428, 7.22, 8.632], [1.803, 2.652, 4.615], [1.796, 0.079, 4.804], [0.078, 8.255, 9.413], [7.314, 8.078, 0.674], [0.027, 2.943, 8.26], [8.16, 4.47, 8.724], [3.887, 4.289, 0.928], [2.496, 7.897, 4.975], [9.052, 4.125, 0.931], [2.387, 5.923, 3.395], [2.602, 8.879, 9.916], [9.752, 5.397, 6.905], [6.717, 1.916, 4.082], [4.951, 2.729, 9.523], [9.005, 6.211, 2.38], [3.698, 9.634, 6.538], [0.094, 5.465, 9.299], [3.96, 3.815, 3.722], [8.765, 1.524, 0.455], [6.527, 0.074, 2.29], [7.951, 4.004, 3.362], [5.49, 9.136, 4.667], [1.017, 0.481, 8.929], [0.167, 4.145, 3.151], [8.517, 8.648, 3.066], [4.161, 1.285, 3.535], [1.136, 9.091, 6.898], [0.095, 7.091, 4.344]], "Si": [[4.013, 8.393, 0.185], [7.87, 2.954, 4.603], [5.743, 1.348, 2.898], [4.917, 5.539, 0.985], [3.458, 2.495, 4.527], [5.213, 9.141, 6.233], [1.608, 7.317, 3.734], [7.515, 0.336, 7.858], [9.757, 4.428, 8.244], [6.799, 8.419, 9.521], [8.975, 7.253, 3.729], [0.422, 2.65, 3.742], [1.068, 9.463, 9.797], [4.382, 6.267, 6.756], [2.298, 9.283, 5.788], [3.886, 5.425, 3.732], [4.185, 2.717, 0.571], [9.155, 4.579, 2.462]], "Y": [[6.104, 8.343, 2.875], [0.391, 0.961, 6.883], [8.535, 6.159, 10.337], [2.259, 10.349, 2.488], [0.908, 6.973, 7.755], [8.631, 9.941, 1.225], [7.479, 5.855, 6.727], [5.498, 2.954, 7.35], [0.494, 2.009, 0.164], [7.256, 2.972, 10.273]]}}, "run_times": ["a learned potential's quench at 7 K/ps in LAMMPS, 4 melts to a run, 4 runs (398 to 403 atoms): 4,056 to 4,305 s each on 4 vCPUs (AMD EPYC).", "a learned potential's quench of 6 small cells in LAMMPS (79 atoms): 185 s on 4 vCPUs (AMD EPYC).", "r²SCAN relaxation, 6 runs (79 atoms): 22 to 35 s each on 16 vCPUs (AMD EPYC).", "r²SCAN single point, 6 runs (79 atoms): 5 to 9 s each on 16 vCPUs (AMD EPYC, Intel Xeon).", "HSE06 single point, 6 runs (79 atoms): 10 to 32 s each on 16 vCPUs (AMD EPYC, Intel Xeon)."]}